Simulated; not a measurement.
{"film": "amorphous Ga–Zn oxide (Ga:Zn = 5:1)", "defect": "an oxygen vacancy", "series": "Oxygen vacancies in amorphous Ga–Zn oxide (Ga:Zn = 5:1), from site to site", "method": "Plane-wave PAW DFT in our DFT code, at the one k-point (¼, ¼, ¼) and at the film's own fixed lattice. r²SCAN found the structures, with the middle of a smooth cutoff at 330 eV in the searches and then at 540 eV. HSE06, DD-PBE0 and HISS are single points at those structures, at 510 eV. DD-PBE0 has 1/ε∞ = 0.309 of exact exchange, by the film's calculated ε∞, and HISS is a double range-separated hybrid. An even number of electrons was relaxed without spin, and then tested for a lower magnetic state in r²SCAN, but in the hybrids only at saddles with a narrow gap. \"HSE06, relaxed\" is no single point, but has each structure converged again in HSE06. At each charge DFT relaxed starting structures about the site, and for a full shell that stayed there a learned potential proposed more. The lowest form at the site was taken, which needn't be the lowest in the cell. Where hops were searched, it then settled, step by step, into any lower minimum that it reaches with its electrons kept, either over less than 0.2 eV or, if that minimum is no hop away, by a way no higher than its lowest hop. Values are for the settled form unless they say otherwise. A vacancy lies at that O site of the perfect film which is left over when all O are matched to those by the least movement, so it can move while trapped electrons stay on some of the same metals. An ionised one often settles at another site, and its main level then includes that move. Annealing, which wasn't done, would let an ionised one find lower sites and the glass close up further about it, and so raise its levels. A hop moves an O or H by over 1.5 Å to another site, or changes what an H is bonded to. It keeps any trapped electrons at every minimum and saddle on its way, and in r²SCAN has a barrier back of at least 0.15 eV. Its barrier is r²SCAN's highest saddle over the start, with no zero-point energy or correction for images. Where it has several, those within 0.1 eV of that one were tested too, and some lower ones, as where its prefactor is large. Its rate adds the waiting time over any of them that lengthens the wait by a quarter or more in some method. An untested one may still be the slowest. A rate is along that one way, and counts no time in any minimum but the start. A hop's end may fall further. A single hop may be undone, so these aren't the activation energies of diffusion. Climbing-image nudged elastic bands (NEBs) ran towards the likeliest neighbouring minima. A saddle was sought at each hump, and any that converged was relaxed down both sides, until saddles, or NEBs with no hump, joined the two ends, or a few rounds had run. The lowest hops found are given, with each sort of end in turn. Rates are from harmonic transition-state theory with quantum modes and no thermal expansion, times Skodje and Truhlar's tunnelling factor for a parabolic barrier. A prefactor is one saddle's rate divided by exp(−barrier/kT), so it includes the zero-point energy, which the barrier leaves out. Every method's rate has r²SCAN's prefactor, in which any other mode within 15 cm⁻¹ of zero counts as 15. The modes are the whole cell's, at the lower cutoff. Structures and charges are r²SCAN's. In, Ga and Zn count as bonded to O within 2.65, 2.35 and 2.5 Å, and to H within 2.45, 2.2 and 2.25. A bond to O is broken or made if it passes that by 0.15 Å on both sides. Coordinates are in Å from the O, the vacant site, the H or the middle of two H.", "film's_making": "The film is modelled by 8 cubic, periodic and stoichiometric cells of 174 atoms, with no surface and no hydrogen of their own. A learned potential cooled each from a melt, at 10 K/ps from 1,900 to 700 K, at no pressure. r²SCAN relaxed the cells to zero pressure, though a cube keeps a shear stress of about 1 GPa, and aged them: it put a vacancy (neutral, and +2) or a proton at each O, or a hydride beside each metal atom, relaxed, undid that and relaxed again, and kept any form that was over 0.04 eV lower with no O–O or metal–metal bond. A wider search can still find lower ones. A sputtered or ALD film isn't made so, and its structure may differ.", "known_errors": "At 34 sites r²SCAN's search was repeated with twice the effort and another seed. Of their 50 lowest barriers, 37 stayed within 0.05 eV. The rest moved by a median of 24%, and three several-fold, mostly as the defect began in another form. At the full cutoff and with opposite finite differences, 12 hops' r²SCAN prefactors moved by 0.08 of a decade (root mean square; 20%), but the harmonic approximation itself wasn't tested. Converged again in cells eight times as large, in r²SCAN at the lower cutoff, 61 barriers moved by 0.10 eV (root mean square; 12% of their mean), and most where the defect rearranges the film widely. Nine more had saddles whose filled level lay over r²SCAN's conduction edge or within 0.3 eV of it, and at least four of those ionised. Even with their electrons kept at the defect, the nine fell by 25% on average (17% in HSE06 at those structures), and two by over 75%. At the same structures, 31 r²SCAN barriers differed in VASP by 0.05 eV (root mean square; 6%). Against the RPA at the same structures, 36 barriers of defects with H were on average 12% lower in r²SCAN, and 7 to 8% in HSE06 and DD-PBE0, while HISS's scattered by 12%. For 24 of bare vacancies, the root mean square difference was 5% in HSE06 and DD-PBE0, 10% in r²SCAN and 14% in HISS. ", "lab_check": "We found no measured barrier or rate that is known to be this defect's, so these values are unchecked. Models of films' anneals and transistors' drift that were built on like calculations have missed their tests against measurements.", "cell": {"atoms": "Ga60 Zn12 O102", "side_Å": 12.78, "film's_density_g/cm³": 5.2}, "site": "cell 6, site 141 (Ga2Zn), an O that was chosen at random, apart from its cell's others", "charges": [{"charge": "+2", "start": {"vacant_O_site_in_the_perfect_film,_which_isn't_the_chosen_one": {"its_metals_(and_how_many_O_each_has)": "Ga at 1.85 Å (4 O), Ga at 1.87 Å (5 O), Ga at 1.88 Å (5 O)", "Bader_charge_e": -1.32, "electron's_potential_energy_over_the_mean_at_O_eV": 0.2}}, "search": "20 relaxations at neighbouring places, 48 NEBs and 58 saddles, after pooling with another search in this cell", "hops": [{"hop": "the vacancy moves", "saddles_on_the_way": 3, "at_the_highest": "a rearrangement on the way", "film's_change": {"furthest_move": "O by 2.47 Å", "move_over_0.5_Å": "5 O and 1 Ga", "bonds_broken": "5 Ga–O", "bonds_made": "3 Ga–O and 1 Zn–O"}, "saddle": {"its_unstable_mode_moves_most": "O", "moving_O's_metals": "Ga at 1.80 Å (4 O), Ga at 1.91 Å (5 O)", "atoms_within_3.5_Å_of_the_moving_O_xyz": "O 0.00 0.00 0.00; Ga 1.13 1.39 0.23; Ga -1.24 -1.42 0.34; Ga -1.93 1.66 0.55; O -0.65 -2.25 -1.20; Ga 1.08 -1.66 -1.76; O -2.62 -0.14 0.52; O -0.30 2.66 0.23; O 1.92 -2.26 -0.08; O -0.27 -2.46 1.65; O 2.35 0.90 1.64; O 2.84 -0.64 -1.64; O 2.34 2.17 -1.02; O -0.09 2.06 -2.69", "imaginary_wavenumber_cm⁻¹": 159}, "end": {"metals_about_the_emptied_site": "Ga3"}, "end_over_the_start_eV": {"r²SCAN": -0.33, "HSE06": -0.37, "DD-PBE0": -0.39, "HISS": -0.42, "HSE06, relaxed": -0.37}, "barrier_eV": {"r²SCAN": 0.35, "HSE06": 0.39, "DD-PBE0": 0.41, "HISS": 0.41, "HSE06, relaxed": 0.39}, "barrier's_range_across_methods": {"eV": 0.06, "percent_of_their_mean": 15}, "zero-point_change_eV": -0.02, "rates": {"100 °C": {"prefactor_THz": 4.0, "log10_of_the_rate_per_second": {"r²SCAN": 7.8, "HSE06": 7.3, "DD-PBE0": 7.1, "HISS": 7.0, "HSE06, relaxed": 7.3}, "range_in_decades": 0.8}, "250 °C": {"prefactor_THz": 3.8, "log10_of_the_rate_per_second": {"r²SCAN": 9.2, "HSE06": 8.8, "DD-PBE0": 8.7, "HISS": 8.6, "HSE06, relaxed": 8.8}, "range_in_decades": 0.6}, "400 °C": {"prefactor_THz": 3.8, "log10_of_the_rate_per_second": {"r²SCAN": 9.9, "HSE06": 9.6, "DD-PBE0": 9.5, "HISS": 9.5, "HSE06, relaxed": 9.7}, "range_in_decades": 0.4}}}, {"hop": "the vacancy moves", "saddles_on_the_way": 2, "at_the_highest": "a rearrangement on the way", "film's_change": {"furthest_move": "O by 2.23 Å", "move_over_0.5_Å": "5 O and 5 Ga", "bonds_broken": "6 Ga–O", "bonds_made": "7 Ga–O and 1 Zn–O"}, "saddle": {"its_unstable_mode_moves_most": "Ga", "moving_O's_metals": "Ga at 1.87 Å (4 O), Ga at 1.93 Å (5 O), Zn at 1.94 Å (4 O)", "atoms_within_3.5_Å_of_the_moving_O_xyz": "O 0.00 0.00 0.00; Ga -1.24 1.37 -0.29; Ga -1.07 -1.04 1.21; Zn 1.73 0.86 0.18; O -0.51 -2.62 0.22; O -2.62 0.28 0.59; Ga 0.19 -2.30 -1.42; O 0.91 2.39 -0.91; O -0.28 -0.60 2.77; O -1.01 -1.46 -2.47; O -1.76 1.50 -2.03; O 1.02 0.51 -2.87; Ga -0.77 0.26 -3.03; O -1.90 2.68 0.80; O 2.53 1.49 1.90", "imaginary_wavenumber_cm⁻¹": 55}, "end": {"metals_about_the_emptied_site": "Ga2Zn"}, "end_over_the_start_eV": {"r²SCAN": 0.34, "HSE06": 0.42, "DD-PBE0": 0.52, "HISS": 0.81, "HSE06, relaxed": 0.42}, "barrier_eV": {"r²SCAN": 0.52, "HSE06": 0.56, "DD-PBE0": 0.63, "HISS": 0.82, "HSE06, relaxed": 0.56}, "barrier's_range_across_methods": {"eV": 0.3, "percent_of_their_mean": 49}, "zero-point_change_eV": -0.07, "rates": {"100 °C": {"prefactor_THz": 47.0, "log10_of_the_rate_per_second": {"r²SCAN": 6.7, "HSE06": 6.1, "DD-PBE0": 5.1, "HISS": 2.6, "HSE06, relaxed": 6.1}, "range_in_decades": 4.1}, "250 °C": {"prefactor_THz": 34.0, "log10_of_the_rate_per_second": {"r²SCAN": 8.6, "HSE06": 8.1, "DD-PBE0": 7.4, "HISS": 5.6, "HSE06, relaxed": 8.1}, "range_in_decades": 2.9}, "400 °C": {"prefactor_THz": 30.0, "log10_of_the_rate_per_second": {"r²SCAN": 9.6, "HSE06": 9.3, "DD-PBE0": 8.7, "HISS": 7.3, "HSE06, relaxed": 9.3}, "range_in_decades": 2.3}}, "notes": ["In HISS there is little or no barrier back, so the end wouldn't last."]}, {"hop": "the vacancy moves", "saddles_on_the_way": 2, "at_the_highest": "a rearrangement on the way", "film's_change": {"furthest_move": "O by 1.75 Å", "move_over_0.5_Å": "4 O and 4 Ga", "bonds_broken": "4 Ga–O", "bonds_made": "3 Ga–O and 1 Zn–O"}, "saddle": {"its_unstable_mode_moves_most": "O", "moving_O's_metals": "Ga at 1.83 Å (4 O), Ga at 1.83 Å (4 O)", "atoms_within_3.5_Å_of_the_moving_O_xyz": "O 0.00 0.00 0.00; Ga -0.99 -0.70 -1.37; Ga 1.80 -0.36 0.03; Ga -0.67 2.26 0.83; O -2.57 -1.09 -0.52; O -2.24 1.26 1.25; Ga -0.75 -2.38 1.51; O 2.65 0.87 -0.99; O 2.40 -0.18 1.72; O 2.27 -1.90 -0.92; O 0.42 1.99 2.38; O -0.27 -2.25 -2.17; O -0.99 -0.03 -3.09; O -1.97 -1.29 2.23; O 0.67 3.16 -0.42; Ga 1.86 2.36 -1.57; O -0.23 -3.47 0.22", "imaginary_wavenumber_cm⁻¹": 115}, "end": {"metals_about_the_emptied_site": "Ga3"}, "end_over_the_start_eV": {"r²SCAN": 0.24, "HSE06": 0.26, "DD-PBE0": 0.27, "HISS": 0.31, "HSE06, relaxed": 0.26}, "barrier_eV": {"r²SCAN": 0.73, "HSE06": 0.79, "DD-PBE0": 0.83, "HISS": 0.9, "HSE06, relaxed": 0.79}, "barrier's_range_across_methods": {"eV": 0.17, "percent_of_their_mean": 21}, "zero-point_change_eV": -0.04, "rates": {"100 °C": {"prefactor_THz": 40.0, "log10_of_the_rate_per_second": {"r²SCAN": 3.7, "HSE06": 3.0, "DD-PBE0": 2.4, "HISS": 1.5, "HSE06, relaxed": 2.9}, "range_in_decades": 2.3}, "250 °C": {"prefactor_THz": 36.0, "log10_of_the_rate_per_second": {"r²SCAN": 6.5, "HSE06": 6.0, "DD-PBE0": 5.5, "HISS": 4.9, "HSE06, relaxed": 6.0}, "range_in_decades": 1.6}, "400 °C": {"prefactor_THz": 34.0, "log10_of_the_rate_per_second": {"r²SCAN": 8.1, "HSE06": 7.6, "DD-PBE0": 7.3, "HISS": 6.8, "HSE06, relaxed": 7.6}, "range_in_decades": 1.3}}}]}, {"charge": "0", "start": {"vacant_O_site_in_the_perfect_film": {"its_metals_(and_how_many_O_each_has)": "Ga at 1.81 Å (4 O), Ga at 1.84 Å (4 O), Zn at 2.08 Å (5 O)", "Bader_charge_e": -1.32, "electron's_potential_energy_over_the_mean_at_O_eV": 0.04}, "trapped_electrons": {"of_the_highest_filled_level": "Ga with 3 O has 17% (and gains 0.63 e), Ga with 3 O has 16% (and gains 0.60 e)", "closest_of_those_metals": "Ga–Ga at 2.45 Å, against 3.05 in the perfect film"}}, "search": "13 relaxations at neighbouring places, 34 NEBs and 34 saddles", "ionising": "It can give electrons to the conduction band. In r²SCAN the lowest such way found has its top 1.44 eV over the start. That is only an upper bound, and has no rate, since the band lies well over its true edge at this k-point. That way is lower than any hop that was found at this charge, so in r²SCAN it would probably ionise first.", "hops": [{"hop": "the vacancy moves", "saddles_on_the_way": 1, "film's_change": {"furthest_move": "O by 2.84 Å", "move_over_0.5_Å": "1 O", "bonds_broken": "2 Ga–O", "bonds_made": "2 Ga–O"}, "saddle": {"its_unstable_mode_moves_most": "O", "moving_O's_metals": "Ga at 1.83 Å (4 O), Zn at 1.89 Å (4 O), Ga at 2.25 Å (4 O)", "atoms_within_3.5_Å_of_the_moving_O_xyz": "O 0.00 0.00 0.00; Ga -1.79 0.14 -0.36; Zn 1.83 -0.46 -0.14; Ga 0.86 2.08 0.02; Ga -0.90 -2.17 0.90; O -2.29 1.57 0.70; O -1.88 0.40 -2.19; O 0.50 2.38 1.83; O 2.53 0.11 1.71; O 1.85 -2.35 -0.67; O -0.17 -1.82 2.53; O 1.04 -0.46 -3.11; Ga -0.76 -0.77 -3.13; O -3.29 -0.70 0.30; Ga 1.70 1.36 2.73", "imaginary_wavenumber_cm⁻¹": 400}, "end": {"trapped_electrons": {"of_the_highest_filled_level": "Ga with 3 O has 31% (and gains 0.90 e), Zn with 4 O has 17% (and gains 0.25 e)", "closest_of_those_metals": "Ga–Zn at 2.49 Å, against 3.03 in the perfect film"}, "metals_about_the_emptied_site": "Ga2Zn"}, "end_over_the_start_eV": {"r²SCAN": 0.21, "HSE06": 0.19, "DD-PBE0": 0.18, "HISS": 0.17, "HSE06, relaxed": 0.19}, "barrier_eV": {"r²SCAN": 2.34, "HSE06": 2.56, "DD-PBE0": 2.71, "HISS": 2.9, "HSE06, relaxed": 2.55}, "barrier's_range_across_methods": {"eV": 0.56, "percent_of_their_mean": 21}, "zero-point_change_eV": -0.03, "rates": {"100 °C": {"prefactor_THz": 98.0, "log10_of_the_rate_per_second": {"r²SCAN": -17.6, "HSE06": -20.5, "DD-PBE0": -22.6, "HISS": -25.1, "HSE06, relaxed": -20.5}, "range_in_decades": 7.5}, "250 °C": {"prefactor_THz": 92.0, "log10_of_the_rate_per_second": {"r²SCAN": -8.6, "HSE06": -10.7, "DD-PBE0": -12.1, "HISS": -13.9, "HSE06, relaxed": -10.6}, "range_in_decades": 5.4}, "400 °C": {"prefactor_THz": 90.0, "log10_of_the_rate_per_second": {"r²SCAN": -3.6, "HSE06": -5.2, "DD-PBE0": -6.3, "HISS": -7.7, "HSE06, relaxed": -5.2}, "range_in_decades": 4.2}}, "notes": ["At the saddle, in DD-PBE0 and HISS, two electrons are unpaired, though the structure was found without spin."]}], "notes": ["Its first way out only rearranged the O about it, while its electrons stayed on the same two metals. The search went on past such minima, and counted them as its own site."]}], "note_on_the_runs": "A run of rough relaxations has up to four, with the time of all and the steps of the longest.", "run_times": ["rough r²SCAN relaxations of a search, in our DFT code, 10 runs (173 atoms): 69 to 931 s each on 4 vCPUs (AMD EPYC, Intel Xeon).", "rough r²SCAN bands, with their saddles and descents, in our DFT code, 34 runs (173 atoms): 200 to 9,907 s each on 4 vCPUs (AMD EPYC, Intel Xeon).", "rough r²SCAN bands, with their saddles and descents, in our DFT code, 47 runs (173 atoms): 95 to 2,588 s each on 8 vCPUs (AMD EPYC, Intel Xeon).", "rough r²SCAN bands, with their saddles and descents, in our DFT code (173 atoms): 26 s on one H100.", "a rough r²SCAN saddle and its descents, in our DFT code, 3 runs (173 atoms): 261 to 547 s each on 4 vCPUs (AMD EPYC, Intel Xeon).", "r²SCAN saddle search and single point, in our DFT code, 2 runs (173 atoms): 347 to 392 s each on 8 vCPUs (AMD EPYC, AMD EPYC 9755).", "single points in HSE06, DD-PBE0, HISS, with the search for lower states, in our DFT code, 8 runs (173 atoms): 36 to 271 s each on one H100.", "HSE06 saddle search and single point, in our DFT code, 4 runs (173 atoms): 25 to 34 s each on one H100.", "r²SCAN relaxation and single point, in our DFT code, 3 runs (173 atoms): 12 to 13 s each on one H100.", "HSE06 relaxation and single point, in our DFT code, 4 runs (173 atoms): 20 to 25 s each on one H100.", "the whole cell's rough r²SCAN force constants, by finite differences, in our DFT code, 8 runs (173 atoms): 162 to 210 s each on one H100.", "r²SCAN saddle search and single point, in our DFT code, 3 runs (173 atoms): 16 to 25 s each on one H100.", "r²SCAN relaxation and single point, in our DFT code (173 atoms): 380 s on 8 vCPUs (Intel Xeon).", "single points in r²SCAN, HSE06, DD-PBE0, HISS, with the search for lower states, in our DFT code, 3 runs (173 atoms): 39 to 45 s each on one H100."]}